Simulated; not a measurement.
{"material": "I4₁/a ZrGeO₄(001) on Fm-3m SrSe(100)", "family": "junctions of semiconductors and insulators", "design": {"substrate": "SrSe", "film": "ZrGeO4", "fit": 1}, "method": "One abrupt interface between two stoichiometric slabs in vacuum, at 0 K, with the film strained to the substrate. Indices are on the axes of each space group's standard setting. Each crystal was relaxed beforehand in r²SCAN+rVV10 in VASP. The learned potential PET-MAD ranked its faces and endings, and with D3 chose the arrangement, and but for magnetic metals and some other magnets set the film's thinning and inner displacements and each slab's far face, which DFT holds as they are. r²SCAN+rVV10 in our DFT code (PAW, 480 eV, dipole correction) relaxed up to 6 Å on each side of the interface, and the same atoms of each slab alone, for up to three pairs of endings. The values are those of the pair with the highest work of separation less the cost of its two cuts, which is the potential's less what the bare slabs gain in DFT. Band edges are those of the unstrained bulk crystals in HSE06, plus any spin–orbit shift from r²SCAN in VASP, lined up by the atoms' potentials in each slab's middle, and followed to the interface along any field there.", "check_against_measurements": {"summary": "The valence offsets were compared with published measurements on 103 pairs, whatever face was measured, and the conduction offsets on 40, many of them derived from measured gaps. They were 0.91 and 0.93 eV off (root mean square). Half of the valence offsets were within 0.38 eV, but 19 missed by over 1 eV, and the worst by 3.9 eV. Sorted afterwards, those with a face that is said to be made neutral by a partly filled plane, or with a warning of a field, did no better than predicting no change, and those with a gap of over 6 eV were about 1.2 eV off. The work and the dipole are unchecked. About a fifth of the library was added after this comparison: most of its magnets, ordered alloys and semimetals, every crystal of over 24 atoms, and those with Pr, Nd or a noble gas.", "properties": {"valence offset": {"bar": "missed, with a mean error in a change of 0.92 eV, against a bar of 0.35 and 1.76 for predicting no change", "least_change_taken_as_resolved": "0.95 eV"}, "conduction offset": {"bar": "missed, with a mean error in a change of 0.70 eV, against a bar of 0.35 and 1.42 for predicting no change", "least_change_taken_as_resolved": "0.95 eV"}}}, "known_limit": "Our DFT code often warns that a k-mesh, which is shifted off Γ, lacks the crystal's symmetry. For 107 bulk crystals with that warning, the HSE06 gaps were within 0.1 eV of VASP's. Its effect on the slabs is untested.", "warnings": ["Nothing tests how far the two crystals would react in time, or whether this interface could be grown. Other faces, endings or oxygen contents can give very different values."], "substrate": {"formula": "SrSe", "space_group": "Fm-3m", "lattice_lengths_A": [6.251, 6.251, 6.251], "face": "(100)", "cells_in_the_ending": 1, "outer_planes_before_relaxing": "SrSe, SrSe at 3.1 Å", "on_the_relaxed_bare_face": "each element's outermost atom lies at a depth of 0.0 Å for Se and 0.1 Å for Sr", "hse06_gap_eV": 2.94, "r2scan_rvv10_gap_without_spin_orbit_coupling_eV": 2.6, "spin_orbit_coupling_included": true, "bare_ionisation_energy_eV": 4.91, "bare_electron_affinity_eV": 1.97}, "film": {"formula": "ZrGeO4", "space_group": "I4_1/a", "lattice_lengths_A": [4.869, 4.869, 10.553], "face": "(001)", "cells_in_the_ending": 1, "outer_planes_before_relaxing": "O₂, ZrGe at 0.9 Å, O₂ at 1.7 Å, O₂ at 2.6 Å", "on_the_relaxed_bare_face": "each element's outermost atom lies at a depth of 0.0 Å for O, 0.7 Å for Ge and 0.9 Å for Zr", "note": "The lattice lengths are the unstrained crystal's, and the bare levels the strained film's.", "hse06_gap_eV": 5.82, "r2scan_rvv10_gap_without_spin_orbit_coupling_eV": 4.63, "spin_orbit_coupling_included": true, "bare_ionisation_energy_eV": 8.8, "bare_electron_affinity_eV": 2.98}, "fit": "4 cells of ZrGeO₄(001) on 5 of SrSe(100), with [010] along [01-3], in 97.7 Å² and 228 atoms; the film is strained by +1.5% and +1.5% in the plane and −1.1% along its normal", "values": {"valence_offset_eV": -3.14, "conduction_offset_eV": -0.25, "work_of_separation_J_per_m2": 0.54, "shortest_distance_across_A": 2.45, "interface_dipole_eV": 0.75, "alignment": "staggered (type II), with the lower conduction edge in ZrGeO₄ and the higher valence edge in SrSe"}, "standard_errors": {}, "definitions": {"valence_offset_eV": "The film's valence edge less the substrate's.", "conduction_offset_eV": "The film's conduction edge less the substrate's.", "work_of_separation_J_per_m2": "The energy to part the interface into two relaxed slabs, with the film still strained.", "shortest_distance_across_A": "The shortest distance between an atom of the substrate and one of the film.", "interface_dipole_eV": "How far joining raises the film's levels against the substrate's, from where a common vacuum level puts them."}, "search": ["the learned potential PET-MAD, with D3's dispersion, relaxed 32 placings, and has a work of separation of 0.66 J/m² for this one", "SrSe ends, before relaxing and in one cell of its face, in SrSe, SrSe at 3.1 Å", "ZrGeO₄ ends, before relaxing and in one cell of its face, in O₂, ZrGe at 0.9 Å, O₂ at 1.7 Å, O₂ at 2.6 Å"], "other_endings": [], "bonding": "shortest distance across 2.45 Å (Ge–Se, the film's atom first); contacts within 1.17 times their covalent radii and 0.7 Å of both atoms' shortest: Ge–Se 1.0 per nm² at 2.45 Å, O–Sr 8.2 per nm² at 2.57–3.00 Å, Ge–Sr 1.0 per nm² at 3.31 Å", "structure": {"cell_A": [[4.42, 8.84, 0.0], [-8.84, 4.42, 0.0], [0.0, 0.0, 50.4]], "symbols": "Sr Se Sr Se Sr Se Sr Se Sr Se Sr Se Sr Se Sr Se Sr Se Sr Se Sr Se Sr Se Sr Se Sr Se Sr Se Sr Se Sr Se Sr Se Sr Se Sr Se Sr Se Sr Se Sr Se Sr Se Sr Se Sr Se Sr Se Sr Se Sr Se Sr Se O O Zr Ge O O O O Zr Ge O O O O Zr Ge O O O O Zr Ge O O O O Zr Ge O O O O Zr Ge O O O O Zr Ge O O O O Zr Ge O O O O Zr Ge O O O O Zr Ge O O O O Zr Ge O O O O Zr Ge O O O O Zr Ge O O O O Zr Ge O O O O Zr Ge O O O O Zr Ge O O O O Zr Ge O O O O Zr Ge O O O O Zr Ge O O O O Zr Ge O O O O Zr Ge O O O O Zr Ge O O O O Zr Ge O O O O Zr Ge O O O O Zr Ge O O O O Zr Ge O O O O Zr Ge O O O O Zr Ge O O", "substrate_atoms": 60, "positions_from_the_learned_potential_A": [[-2.21, 6.63, 7.51], [-4.42, 4.42, 7.43], [-4.42, 4.43, 10.55], [-2.21, 6.63, 10.57], [-2.21, 6.63, 13.68], [-4.42, 4.42, 13.68], [-4.42, 4.42, 16.81], [-2.21, 6.63, 16.81], [-2.17, 6.65, 19.95], [-4.44, 4.42, 19.87], [-4.33, 4.61, 23.03], [-2.15, 6.77, 22.92], [-2.21, 11.05, 7.51], [-4.42, 8.84, 7.43], [-4.42, 8.85, 10.55], [-2.21, 11.05, 10.57], [-2.21, 11.05, 13.68], [-4.42, 8.84, 13.68], [-4.42, 8.84, 16.81], [-2.21, 11.05, 16.81], [-2.21, 11.05, 19.95], [-4.41, 8.84, 19.87], [-4.52, 8.64, 23.03], [-2.21, 11.05, 23.26], [-6.63, 6.63, 7.51], [0.0, 0.0, 7.43], [-8.84, 4.43, 10.55], [-6.63, 6.63, 10.57], [-6.63, 6.63, 13.68], [0.0, 0.0, 13.68], [0.0, 0.0, 16.81], [-6.63, 6.63, 16.81], [-6.67, 6.61, 19.95], [-4.43, 13.22, 19.94], [4.33, 8.75, 23.29], [-6.7, 6.49, 22.93], [2.21, 6.63, 7.51], [0.0, 4.42, 7.43], [0.0, 4.43, 10.55], [2.21, 6.63, 10.57], [2.21, 6.63, 13.68], [0.0, 4.42, 13.68], [0.0, 4.42, 16.81], [2.21, 6.63, 16.81], [2.19, 6.61, 19.97], [-0.0, 4.42, 19.87], [-0.0, 4.42, 23.23], [2.23, 6.47, 22.96], [-2.21, 2.21, 7.51], [0.0, 8.84, 7.43], [0.0, 8.85, 10.55], [-2.21, 2.21, 10.57], [-2.21, 2.21, 13.68], [0.0, 8.84, 13.68], [0.0, 8.84, 16.81], [-2.21, 2.21, 16.81], [-2.19, 2.22, 19.97], [0.0, 8.88, 19.94], [0.09, 8.93, 23.29], [-2.24, 2.37, 22.97], [-4.83, 2.67, 42.97], [-4.03, 10.6, 42.97], [-2.22, 11.05, 42.03], [-5.54, 9.95, 42.26], [-1.85, 9.11, 41.35], [-7.01, 4.16, 41.35], [-3.61, 10.8, 40.31], [-0.83, 11.3, 40.31], [-5.53, 4.42, 39.52], [-0.01, 9.95, 39.51], [-7.5, 4.13, 38.67], [-1.35, 9.13, 38.67], [-3.56, 10.24, 37.75], [-5.3, 3.02, 37.75], [-5.53, 9.95, 36.89], [-2.22, 11.05, 36.9], [-3.03, 12.39, 36.04], [-1.41, 9.71, 36.04], [-4.72, 3.08, 35.14], [-4.13, 10.18, 35.14], [-4.43, 12.16, 34.28], [-3.32, 8.84, 34.29], [-1.98, 9.65, 33.43], [-6.87, 3.61, 33.43], [-4.66, 2.51, 32.53], [-4.19, 10.76, 32.53], [-2.21, 11.05, 31.67], [-5.53, 9.95, 31.68], [-1.92, 9.08, 30.82], [-6.93, 4.19, 30.82], [-3.57, 10.79, 29.82], [-0.86, 11.32, 29.82], [-5.55, 4.48, 29.08], [-0.06, 9.92, 29.07], [-7.46, 4.19, 28.23], [-1.39, 9.08, 28.23], [-3.53, 10.38, 26.75], [-5.32, 2.88, 26.73], [-5.5, 10.05, 26.5], [-2.22, 11.05, 25.72], [-7.5, 4.01, 25.48], [-1.36, 9.25, 25.49], [-2.62, 7.09, 42.97], [-6.24, 6.18, 42.97], [-4.43, 6.63, 42.03], [-7.75, 5.53, 42.26], [-4.06, 4.69, 41.35], [-4.8, 8.58, 41.35], [-5.82, 6.38, 40.31], [-3.04, 6.88, 40.31], [-3.32, 8.84, 39.52], [-2.22, 5.53, 39.51], [-5.29, 8.55, 38.67], [-3.56, 4.71, 38.67], [-5.77, 5.82, 37.75], [-3.09, 7.44, 37.75], [-7.74, 5.53, 36.89], [-4.43, 6.63, 36.9], [-5.24, 7.97, 36.04], [-3.62, 5.29, 36.04], [-2.51, 7.5, 35.14], [-6.34, 5.76, 35.14], [-6.64, 7.74, 34.28], [-5.53, 4.42, 34.29], [-4.19, 5.23, 33.43], [-4.66, 8.03, 33.43], [-2.45, 6.93, 32.53], [-6.4, 6.34, 32.53], [-4.42, 6.63, 31.67], [-7.74, 5.53, 31.68], [-4.13, 4.66, 30.82], [-4.72, 8.61, 30.82], [-5.82, 6.42, 29.88], [-3.04, 6.85, 29.88], [-3.3, 8.79, 29.08], [-2.26, 5.46, 29.05], [-5.22, 8.61, 28.21], [-3.63, 4.66, 28.21], [-5.78, 5.96, 27.21], [-3.07, 7.3, 27.21], [-7.73, 5.64, 26.55], [-4.43, 6.63, 26.25], [-5.01, 8.16, 25.49], [-3.84, 5.11, 25.49], [-0.41, 0.46, 42.97], [0.39, 8.39, 42.97], [2.2, 8.84, 42.03], [-1.12, 7.74, 42.26], [2.57, 6.9, 41.35], [-2.59, 1.95, 41.35], [0.81, 8.59, 40.31], [3.59, 9.09, 40.31], [-1.11, 2.21, 39.52], [-4.43, 12.16, 39.51], [-3.08, 1.92, 38.67], [3.07, 6.92, 38.67], [0.87, 8.03, 37.75], [-0.88, 0.81, 37.75], [-1.11, 7.74, 36.89], [2.2, 8.84, 36.9], [1.4, 10.18, 36.04], [3.01, 7.5, 36.04], [-0.3, 0.87, 35.14], [0.29, 7.97, 35.14], [-0.0, 9.95, 34.28], [1.1, 6.63, 34.29], [2.44, 7.44, 33.43], [-2.45, 1.4, 33.43], [-0.24, 0.3, 32.53], [0.23, 8.55, 32.53], [2.21, 8.84, 31.67], [-1.11, 7.74, 31.68], [2.5, 6.87, 30.82], [-2.51, 1.98, 30.82], [0.79, 8.61, 29.91], [3.61, 9.08, 29.91], [-1.12, 2.21, 29.1], [-4.37, 12.19, 29.07], [-3.14, 1.91, 28.23], [3.13, 6.94, 28.23], [0.84, 7.98, 27.31], [-0.85, 0.86, 27.31], [-1.12, 7.61, 26.55], [2.21, 8.84, 26.53], [1.44, 10.16, 25.66], [2.97, 7.52, 25.66], [1.8, 4.88, 42.97], [-1.82, 3.97, 42.97], [-0.01, 4.42, 42.03], [-3.33, 3.32, 42.26], [0.36, 2.48, 41.35], [-0.38, 6.37, 41.35], [-1.4, 4.17, 40.31], [1.38, 4.67, 40.31], [1.1, 6.63, 39.52], [-6.64, 7.74, 39.51], [-0.87, 6.34, 38.67], [0.86, 2.5, 38.67], [-1.34, 3.61, 37.75], [1.33, 5.23, 37.75], [-3.32, 3.32, 36.89], [-0.01, 4.42, 36.9], [-0.82, 5.76, 36.04], [0.8, 3.08, 36.04], [1.91, 5.29, 35.14], [-1.92, 3.55, 35.14], [-2.21, 5.53, 34.28], [-1.11, 2.21, 34.29], [0.23, 3.02, 33.43], [-0.24, 5.82, 33.43], [1.97, 4.72, 32.53], [-1.98, 4.13, 32.53], [-0.0, 4.42, 31.67], [-3.32, 3.32, 31.68], [0.29, 2.45, 30.82], [-0.3, 6.4, 30.82], [-1.43, 4.17, 29.92], [1.42, 4.68, 29.93], [1.11, 6.63, 29.1], [-6.59, 7.8, 29.05], [-0.86, 6.23, 28.26], [0.85, 2.62, 28.25], [-1.43, 3.64, 27.3], [1.42, 5.2, 27.3], [-3.35, 3.21, 26.5], [-0.0, 4.42, 26.54], [-0.58, 5.78, 25.57], [0.58, 3.06, 25.57]], "relaxed_positions_A": [[-2.21, 6.63, 7.51], [-4.42, 4.42, 7.43], [-4.42, 4.43, 10.55], [-2.21, 6.63, 10.57], [-2.21, 6.63, 13.68], [-4.42, 4.42, 13.68], [-4.42, 4.42, 16.81], [-2.21, 6.63, 16.81], [-2.17, 6.65, 19.93], [-4.43, 4.42, 19.9], [-4.33, 4.61, 22.96], [-2.15, 6.8, 22.99], [-2.21, 11.05, 7.51], [-4.42, 8.84, 7.43], [-4.42, 8.85, 10.55], [-2.21, 11.05, 10.57], [-2.21, 11.05, 13.68], [-4.42, 8.84, 13.68], [-4.42, 8.84, 16.81], [-2.21, 11.05, 16.81], [-2.21, 11.05, 19.88], [-4.41, 8.84, 19.9], [-4.51, 8.65, 22.96], [-2.21, 11.05, 23.27], [-6.63, 6.63, 7.51], [0.0, 0.0, 7.43], [-8.84, 4.43, 10.55], [-6.63, 6.63, 10.57], [-6.63, 6.63, 13.68], [0.0, 0.0, 13.68], [0.0, 0.0, 16.81], [-6.63, 6.63, 16.81], [-6.67, 6.61, 19.93], [-4.43, 13.21, 20.0], [4.33, 8.73, 23.2], [-6.69, 6.46, 22.99], [2.21, 6.63, 7.51], [0.0, 4.42, 7.43], [0.0, 4.43, 10.55], [2.21, 6.63, 10.57], [2.21, 6.63, 13.68], [0.0, 4.42, 13.68], [0.0, 4.42, 16.81], [2.21, 6.63, 16.81], [2.19, 6.61, 19.93], [-0.0, 4.42, 19.93], [-0.0, 4.42, 23.17], [2.24, 6.43, 23.01], [-2.21, 2.21, 7.51], [0.0, 8.84, 7.43], [0.0, 8.85, 10.55], [-2.21, 2.21, 10.57], [-2.21, 2.21, 13.68], [0.0, 8.84, 13.68], [0.0, 8.84, 16.81], [-2.21, 2.21, 16.81], [-2.19, 2.23, 19.93], [0.01, 8.89, 20.0], [0.09, 8.95, 23.2], [-2.24, 2.41, 23.01], [-4.83, 2.67, 42.9], [-4.03, 10.59, 42.9], [-2.22, 11.05, 41.96], [-5.53, 9.94, 42.19], [-1.85, 9.11, 41.27], [-7.01, 4.15, 41.27], [-3.61, 10.8, 40.24], [-0.83, 11.3, 40.24], [-5.53, 4.42, 39.44], [-0.01, 9.95, 39.43], [-7.5, 4.13, 38.59], [-1.35, 9.13, 38.59], [-3.55, 10.24, 37.68], [-5.3, 3.02, 37.68], [-5.53, 9.95, 36.82], [-2.21, 11.05, 36.82], [-3.02, 12.39, 35.96], [-1.41, 9.71, 35.96], [-4.72, 3.08, 35.07], [-4.13, 10.18, 35.07], [-4.42, 12.16, 34.21], [-3.32, 8.84, 34.21], [-1.98, 9.65, 33.35], [-6.87, 3.61, 33.35], [-4.66, 2.51, 32.46], [-4.19, 10.76, 32.46], [-2.21, 11.05, 31.6], [-5.53, 9.95, 31.6], [-1.92, 9.07, 30.74], [-6.93, 4.19, 30.74], [-3.58, 10.8, 29.77], [-0.85, 11.31, 29.77], [-5.55, 4.46, 28.96], [-0.05, 9.92, 28.98], [-7.46, 4.19, 28.18], [-1.39, 9.07, 28.18], [-3.53, 10.36, 26.79], [-5.32, 2.9, 26.79], [-5.5, 10.05, 26.4], [-2.21, 11.05, 25.72], [-7.49, 3.97, 25.49], [-1.36, 9.29, 25.49], [-2.62, 7.09, 42.9], [-6.24, 6.17, 42.9], [-4.43, 6.63, 41.96], [-7.74, 5.52, 42.19], [-4.06, 4.68, 41.27], [-4.8, 8.57, 41.27], [-5.82, 6.38, 40.24], [-3.04, 6.88, 40.24], [-3.32, 8.84, 39.44], [-2.22, 5.53, 39.43], [-5.29, 8.55, 38.59], [-3.56, 4.71, 38.59], [-5.76, 5.82, 37.68], [-3.09, 7.44, 37.68], [-7.74, 5.53, 36.82], [-4.42, 6.63, 36.82], [-5.23, 7.97, 35.96], [-3.62, 5.29, 35.96], [-2.51, 7.5, 35.07], [-6.34, 5.76, 35.07], [-6.63, 7.74, 34.21], [-5.53, 4.42, 34.21], [-4.19, 5.23, 33.35], [-4.66, 8.03, 33.35], [-2.45, 6.93, 32.46], [-6.4, 6.34, 32.46], [-4.42, 6.63, 31.6], [-7.74, 5.53, 31.6], [-4.13, 4.65, 30.74], [-4.72, 8.61, 30.74], [-5.82, 6.41, 29.82], [-3.03, 6.86, 29.82], [-3.3, 8.8, 28.96], [-2.26, 5.47, 28.97], [-5.23, 8.6, 28.14], [-3.62, 4.67, 28.15], [-5.78, 5.97, 27.14], [-3.07, 7.29, 27.14], [-7.72, 5.66, 26.44], [-4.42, 6.63, 26.16], [-5.0, 8.17, 25.44], [-3.85, 5.09, 25.44], [-0.41, 0.46, 42.9], [0.39, 8.38, 42.9], [2.2, 8.84, 41.96], [-1.11, 7.73, 42.19], [2.57, 6.89, 41.27], [-2.58, 1.94, 41.27], [0.81, 8.59, 40.24], [3.59, 9.09, 40.24], [-1.11, 2.21, 39.44], [-4.43, 12.16, 39.43], [-3.08, 1.92, 38.59], [3.07, 6.92, 38.59], [0.87, 8.03, 37.68], [-0.88, 0.81, 37.68], [-1.11, 7.74, 36.82], [2.21, 8.84, 36.82], [1.4, 10.18, 35.96], [3.01, 7.5, 35.96], [-0.3, 0.87, 35.07], [0.29, 7.97, 35.07], [-0.0, 9.95, 34.21], [1.1, 6.63, 34.21], [2.44, 7.44, 33.35], [-2.45, 1.4, 33.35], [-0.24, 0.3, 32.46], [0.23, 8.55, 32.46], [2.21, 8.84, 31.6], [-1.11, 7.74, 31.6], [2.5, 6.86, 30.74], [-2.51, 1.98, 30.74], [0.79, 8.61, 29.85], [3.62, 9.07, 29.85], [-1.12, 2.22, 29.01], [-4.38, 12.18, 28.98], [-3.13, 1.91, 28.17], [3.12, 6.94, 28.17], [0.84, 7.98, 27.25], [-0.85, 0.87, 27.25], [-1.13, 7.6, 26.44], [2.21, 8.84, 26.47], [1.41, 10.15, 25.61], [3.0, 7.54, 25.61], [1.8, 4.88, 42.9], [-1.82, 3.96, 42.9], [-0.01, 4.42, 41.96], [-3.32, 3.31, 42.19], [0.36, 2.47, 41.27], [-0.37, 6.36, 41.27], [-1.4, 4.17, 40.24], [1.38, 4.67, 40.24], [1.1, 6.63, 39.44], [-6.64, 7.74, 39.43], [-0.87, 6.34, 38.59], [0.86, 2.5, 38.59], [-1.34, 3.61, 37.68], [1.34, 5.23, 37.68], [-3.32, 3.32, 36.82], [-0.0, 4.42, 36.82], [-0.81, 5.76, 35.96], [0.8, 3.08, 35.96], [1.91, 5.29, 35.07], [-1.92, 3.55, 35.07], [-2.21, 5.53, 34.21], [-1.11, 2.21, 34.21], [0.23, 3.02, 33.35], [-0.24, 5.82, 33.35], [1.97, 4.72, 32.46], [-1.98, 4.12, 32.46], [-0.0, 4.42, 31.6], [-3.32, 3.32, 31.6], [0.29, 2.44, 30.74], [-0.3, 6.4, 30.74], [-1.44, 4.17, 29.87], [1.43, 4.67, 29.87], [1.11, 6.63, 29.01], [-6.59, 7.79, 28.97], [-0.86, 6.23, 28.19], [0.85, 2.62, 28.19], [-1.43, 3.65, 27.25], [1.42, 5.19, 27.25], [-3.35, 3.21, 26.4], [-0.0, 4.42, 26.48], [-0.59, 5.77, 25.52], [0.58, 3.07, 25.52]], "largest_force_eV_per_A": 0.061}, "run_times": ["structure search with the learned potential PET-MAD and D3 (228 atoms): 734 s on 16 vCPUs (AMD EPYC).", "r²SCAN+rVV10 potentials and edges of a bulk crystal in our DFT code, 2 runs (2 to 12 atoms): 6 to 7 s each on 16 vCPUs (AMD EPYC, Intel Xeon).", "HSE06 band edges of a bulk crystal in our DFT code, 2 runs (2 to 12 atoms): 6 to 14 s each on 16 vCPUs (AMD EPYC).", "r²SCAN+rVV10 relaxation of a slab in our DFT code, 3 runs (60 to 228 atoms): 33 to 1,384 s each on 16 vCPUs (AMD EPYC, Intel Xeon).", "r²SCAN+rVV10 single point of a slab in our DFT code, 3 runs (60 to 228 atoms): 50 to 254 s each on 16 vCPUs (AMD EPYC, Intel Xeon)."]}